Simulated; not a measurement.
{"series": "Wet etching by HF₂⁻, with 3 further water molecules: Si(OH)₂R–NHSiH₃", "what_changes": "the group R on the centre", "about": "These values are gathered from the members' own records, and the series may have further members that aren't given here. A pair of members is compared in the methods that have both. The methods disagree on it if two put it in opposite orders, each by more than any stated margin, and it's otherwise too close to tell if one is within that margin. Signs are counted likewise. A percentage is null where the mean size is within the margin. Agreement between methods doesn't show that they're right.", "quantities": [{"quantity": "the free-energy barrier at 25 °C, in kJ/mol, as the largest rise from the separate reactants, their complex or an intermediate", "methods_and_checks": ["Each cluster is a free molecule, whose name gives the bond that breaks after a dash, or as atoms 1 and 2 of its SMILES, and one step's rate isn't a film's etch rate. The functionals' values are def2-TZVPD single points by PySCF 2.15.1, in SMD water unless another continuum is named, on B3LYP-D4's structures, which a learned potential proposed, and with B3LYP-D4's vibrations. Any CCSD(T) is Psi4 1.11's DLPNO, with MP2's correction to the basis limit and ωB97M-V's solvation. The separate reactants are the cluster alone, and the etchant with its waters, each at 1 mol/L but for water, which is pure. Every method's barrier is along the path whose top is the lowest found by ωB97M-V, though it may start from a minimum beside that path, and every method's highest free energy is on that same path, which needn't be the lowest by the other methods. These calculations missed their check against measurements. ωB97M-V's barriers are 13 kJ/mol (17%) off on average for molecules in water, and order 49 of 53 clearly different pairs rightly, but its differences are about as far off as the measured ones are large. Against films' etch rates it's 27 kJ/mol (30%) off for Si, Ge and their compounds, and 44 (54%) too low for metals' oxides. It orders only 24 of 35 clear pairs of films rightly, and wrongly makes nitride faster than silica in dilute HF, and Ge slower than Si in H₂O₂."], "members": [{"member": "SiH(OH)₂–NHSiH₃", "note": "Associative.", "ωB97M-V": 66.0, "PBE0-D3(BJ)": 59.7, "r²SCAN-D4": 46.1, "LC-ωPBE-D3(BJ)": 68.1, "CCSD(T)": 77.9, "ωB97M-V in C-PCM": 64.6}, {"member": "Si(CH₃)(OH)₂–NHSiH₃", "note": "Associative.", "ωB97M-V": 72.8, "PBE0-D3(BJ)": 74.9, "r²SCAN-D4": 63.2, "LC-ωPBE-D3(BJ)": 76.1, "ωB97M-V in C-PCM": 80.1}, {"member": "Si(CH₂SiH₃)(OH)₂–NHSiH₃", "note": "Associative.", "ωB97M-V": 73.9, "PBE0-D3(BJ)": 75.4, "r²SCAN-D4": 64.6, "LC-ωPBE-D3(BJ)": 77.6, "ωB97M-V in C-PCM": 81.4}, {"member": "Si(OPO(OH)₂)(OH)₂–NHSiH₃", "note": "Associative.", "ωB97M-V": 31.8, "PBE0-D3(BJ)": 31.8, "r²SCAN-D4": 28.4, "LC-ωPBE-D3(BJ)": 26.7, "ωB97M-V in C-PCM": 44.2}, {"member": "Si(OSi(OH)₃)(OH)₂–NHSiH₃", "note": "Associative.", "ωB97M-V": 49.2, "PBE0-D3(BJ)": 47.9, "r²SCAN-D4": 38.5, "LC-ωPBE-D3(BJ)": 55.4}]}, {"quantity": "the path's highest free energy above the separate reactants at 25 °C, in kJ/mol", "methods_and_checks": ["Each cluster is a free molecule, whose name gives the bond that breaks after a dash, or as atoms 1 and 2 of its SMILES, and one step's rate isn't a film's etch rate. The functionals' values are def2-TZVPD single points by PySCF 2.15.1, in SMD water unless another continuum is named, on B3LYP-D4's structures, which a learned potential proposed, and with B3LYP-D4's vibrations. Any CCSD(T) is Psi4 1.11's DLPNO, with MP2's correction to the basis limit and ωB97M-V's solvation. The separate reactants are the cluster alone, and the etchant with its waters, each at 1 mol/L but for water, which is pure. Every method's barrier is along the path whose top is the lowest found by ωB97M-V, though it may start from a minimum beside that path, and every method's highest free energy is on that same path, which needn't be the lowest by the other methods. These calculations missed their check against measurements. ωB97M-V's barriers are 13 kJ/mol (17%) off on average for molecules in water, and order 49 of 53 clearly different pairs rightly, but its differences are about as far off as the measured ones are large. Against films' etch rates it's 27 kJ/mol (30%) off for Si, Ge and their compounds, and 44 (54%) too low for metals' oxides. It orders only 24 of 35 clear pairs of films rightly, and wrongly makes nitride faster than silica in dilute HF, and Ge slower than Si in H₂O₂."], "members": [{"member": "SiH(OH)₂–NHSiH₃", "ωB97M-V": 66.0, "PBE0-D3(BJ)": 59.7, "r²SCAN-D4": 46.1, "LC-ωPBE-D3(BJ)": 68.1, "CCSD(T)": 77.9, "ωB97M-V in C-PCM": 64.6}, {"member": "Si(CH₃)(OH)₂–NHSiH₃", "ωB97M-V": 72.8, "PBE0-D3(BJ)": 74.9, "r²SCAN-D4": 63.2, "LC-ωPBE-D3(BJ)": 76.1, "ωB97M-V in C-PCM": 80.1}, {"member": "Si(CH₂SiH₃)(OH)₂–NHSiH₃", "ωB97M-V": 73.9, "PBE0-D3(BJ)": 75.4, "r²SCAN-D4": 64.6, "LC-ωPBE-D3(BJ)": 77.6, "ωB97M-V in C-PCM": 81.4}, {"member": "Si(OPO(OH)₂)(OH)₂–NHSiH₃", "ωB97M-V": 9.1, "PBE0-D3(BJ)": 5.8, "r²SCAN-D4": -2.5, "LC-ωPBE-D3(BJ)": 13.6, "ωB97M-V in C-PCM": 9.5}, {"member": "Si(OSi(OH)₃)(OH)₂–NHSiH₃", "ωB97M-V": 49.2, "PBE0-D3(BJ)": 47.9, "r²SCAN-D4": 35.2, "LC-ωPBE-D3(BJ)": 55.4}]}]}